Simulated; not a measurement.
{"material": "I4/mmm MoSi₂(001) on R3m GeTe(11-20)", "family": "metals on semiconductors and insulators", "design": {"substrate": "GeTe", "film": "MoSi2", "fit": 1}, "method": "One abrupt interface between two stoichiometric slabs in vacuum, at 0 K, with the film strained to the substrate. Indices are on the axes of each space group's standard setting. Each crystal was relaxed beforehand in r²SCAN+rVV10 in VASP. The learned potential PET-MAD ranked its faces and endings, and with D3 chose the arrangement, and but for magnetic metals and some other magnets set the film's thinning and inner displacements and each slab's far face, which DFT holds as they are. r²SCAN+rVV10 in our DFT code (PAW, 480 eV, dipole correction) relaxed up to 6 Å on each side of the interface, and the same atoms of each slab alone, for up to three pairs of endings. The values are those of the pair with the highest work of separation less the cost of its two cuts, which is the potential's less what the bare slabs gain in DFT. Band edges are those of the unstrained bulk crystals in HSE06, plus any spin–orbit shift, lined up by the atoms' potentials in each slab's middle, and followed to the interface along any field there. The spin–orbit shifts of GeTe are HSE06's own, on that build. They're how far the whole zone's edges move, against the mean potential, when the coupling is turned on.", "check_against_measurements": {"summary": "The barriers were compared with published measurements on 249 pairs, whatever face was measured and with a pair's two barriers related by its measured gap, and were 0.45 eV off for electrons and 0.53 for holes (root mean square), with the largest misses on wide gaps. Their differences between two substrates under one metal beat predicting none, though for electrons only narrowly without the gaps of over 5 eV, but those between two metals on one substrate didn't: they were 0.44 eV off against 0.38, though 70% of those measured at 0.2 eV or more had the right sign. The works were compared with those of 62 pairs, mostly from liquid drops on ceramics or glass and then raised by 28% (the median by which the solid metals' calculated surface energies exceed their liquids' measured surface tensions), and were 0.76 J/m² too high on average, most of all on nitrides, SiC and diamond, and their differences were worse than predicting none (1.04 against 0.54 J/m²). The dipole is unchecked. Where two metals' barriers were calculated to differ by 0.65 eV or more, the measured difference was typically a third of that, so a ranking of metals is the calculation's, and may not hold in real contacts. The 25 electron barriers that were calculated at 0.6 eV or less, with 1.5 eV or more for holes, were 0.5 eV too low on average. About a fifth of the library was added after this comparison: most of its magnets, ordered alloys and semimetals, every crystal of over 24 atoms, and those with Pr, Nd or a noble gas. Eleven electron barriers with those metals, seven of them Cr's, were then 0.77 eV off, or 0.43 without Cr on BN, which was 2.2 eV too low. Three more were stopped unfinished.", "properties": {"electron barrier": {"bar": "missed, with an error in a change of substrate of 0.63 eV, against a bar of 0.40 and 1.31 for predicting no change", "least_change_taken_as_resolved": "0.65 eV"}, "hole barrier": {"bar": "missed, with an error in a change of substrate of 0.80 eV, against a bar of 0.40 and 1.71 for predicting no change", "least_change_taken_as_resolved": "0.8 eV"}}, "failed": {"a barrier's change between two metals on one substrate": "an error of 0.44 eV, against a bar of 0.40 and 0.38 for predicting no change", "work of separation": "an error in a change of 1.04 J/m², against a bar of 0.45 and 0.54 for predicting no change"}}, "known_limit": "Against measurements of liquid metals on crystals with a gap, this method's works of separation did worse than predicting no change. They are those of ideal, clean faces, and can be many times the measured ones, above all on diamond, SiC and nitrides. Our DFT code often warns that a k-mesh, which is shifted off Γ, lacks the crystal's symmetry. For 107 bulk crystals with that warning, the HSE06 gaps were within 0.1 eV of VASP's. Its effect on the slabs is untested.", "warnings": ["Nothing tests how far the two crystals would react in time, or whether this interface could be grown. Other faces, endings or oxygen contents can give very different values."], "caution": "Some of these results are doubtful; see the notes after them.", "substrate": {"formula": "GeTe", "space_group": "R3m", "lattice_lengths_A": [4.177, 4.177, 10.751], "face": "(11-20)", "cells_in_the_ending": 1, "outer_planes_before_relaxing": "GeTe, GeTe at 2.1 Å", "on_the_relaxed_bare_face": "each element's outermost atom lies at a depth of 0.0 Å for Te and 0.2 Å for Ge", "hse06_gap_eV": 0.6, "r2scan_rvv10_gap_without_spin_orbit_coupling_eV": 0.55, "spin_orbit_coupling_included": true, "bare_ionisation_energy_eV": 4.66, "bare_electron_affinity_eV": 4.06}, "film": {"formula": "MoSi2", "space_group": "I4/mmm", "lattice_lengths_A": [3.198, 3.198, 7.817], "face": "(001)", "cells_in_the_ending": 1, "outer_planes_before_relaxing": "Si, Mo at 1.3 Å, Si at 2.6 Å", "on_the_relaxed_bare_face": "each element's outermost atom lies at a depth of 0.0 Å for Si and 1.3 Å for Mo", "note": "The lattice lengths are the unstrained crystal's, and the bare levels the strained film's.", "bare_work_function_eV": 4.62}, "fit": "13 cells of MoSi₂(001) on 5 of GeTe(11-20), with [120] along [1-100], in 129.6 Å² and 227 atoms; the film is strained by +2.3% and −4.7% in the plane and +0.9% along its normal", "values": {"electron_barrier_eV": 0.66, "hole_barrier_eV": -0.06, "work_of_separation_J_per_m2": 1.38, "shortest_distance_across_A": 2.37, "interface_dipole_eV": -0.1}, "standard_errors": {"electron_barrier_eV": 0.2, "hole_barrier_eV": 0.2, "interface_dipole_eV": 0.2}, "definitions": {"electron_barrier_eV": "The substrate's conduction edge less the Fermi level.", "hole_barrier_eV": "The Fermi level less the substrate's valence edge.", "work_of_separation_J_per_m2": "The energy to part the interface into two relaxed slabs, with the film still strained.", "shortest_distance_across_A": "The shortest distance between an atom of the substrate and one of the film.", "interface_dipole_eV": "How far joining raises the film's levels against the substrate's, from where a common vacuum level puts them.", "standard_errors": "Rough allowances for tied endings, a field in a slab, charge in r²SCAN's bands or a semimetal's gap on the k-mesh. They aren't statistical, and leave out the method's own error."}, "search": ["the learned potential PET-MAD, with D3's dispersion, relaxed 32 placings, and has a work of separation of 1.22 J/m² for this one", "GeTe ends, before relaxing and in one cell of its face, in GeTe, GeTe at 2.1 Å", "MoSi₂ ends, before relaxing and in one cell of its face, in Si, Mo at 1.3 Å, Si at 2.6 Å"], "other_endings": [], "bonding": "shortest distance across 2.37 Å (Si–Ge, the film's atom first); contacts within 1.17 times their covalent radii and 0.7 Å of both atoms' shortest: Si–Ge 6.2 per nm² at 2.37–2.52 Å, Si–Te 3.9 per nm² at 2.56–2.84 Å", "structure": {"cell_A": [[-4.039, 6.002, 0.0], [-13.52, -12.004, 0.0], [0.0, 0.0, 48.0]], "symbols": "Ge Te Ge Te Ge Te Ge Te Ge Te Ge Te Ge Te Ge Te Ge Te Ge Te Ge Te Ge Te Ge Te Ge Te Ge Te Ge Te Ge Te Ge Te Ge Te Ge Te Ge Te Ge Te Ge Te Ge Te Ge Te Ge Te Ge Te Ge Te Ge Te Ge Te Ge Te Ge Te Ge Te Ge Te Ge Te Ge Te Ge Te Ge Te Ge Te Ge Te Ge Te Ge Te Ge Te Ge Te Ge Te Ge Te Ge Te Ge Te Ge Te Ge Te Ge Te Ge Te Ge Te Ge Te Ge Te Si Mo Si Si Mo Si Si Mo Si Si Mo Si Si Mo Si Si Mo Si Si Mo Si Si Mo Si Si Mo Si Si Mo Si Si Mo Si Si Mo Si Si Mo Si Si Mo Si Si Mo Si Si Mo Si Si Mo Si Si Mo Si Si Mo Si Si Mo Si Si Mo Si Si Mo Si Si Mo Si Si Mo Si Si Mo Si Si Mo Si Si Mo Si Si Mo Si Si Mo Si Si Mo Si Si Mo Si Si Mo Si Si Mo Si Si Mo Si Si Mo Si Si Mo Si Si Mo Si Si Mo Si Si Mo Si", "substrate_atoms": 110, "positions_from_the_learned_potential_A": [[-8.94, 0.07, 7.4], [-9.13, -3.24, 7.13], [-11.16, -3.07, 9.01], [-7.12, -6.22, 9.2], [-8.73, 0.08, 11.47], [-9.1, -3.21, 11.39], [-10.96, -3.01, 13.46], [-7.07, -6.21, 13.46], [-8.66, -0.01, 15.55], [-9.09, -3.21, 15.55], [-10.96, -3.01, 17.63], [-7.07, -6.21, 17.63], [-8.66, -0.01, 19.72], [-9.09, -3.21, 19.72], [-10.96, -3.01, 21.81], [-7.07, -6.21, 21.81], [-8.66, 0.08, 23.98], [-9.14, -3.17, 23.96], [-11.06, -2.87, 26.05], [-7.09, -6.11, 26.15], [-7.67, 1.27, 28.85], [-8.9, -2.97, 28.05], [-4.62, 0.07, 7.4], [-4.82, -3.24, 7.13], [-6.84, -3.07, 9.01], [-6.84, -0.22, 9.2], [-4.41, 0.08, 11.47], [-4.78, -3.21, 11.39], [-6.64, -3.01, 13.46], [-6.79, -0.21, 13.46], [-4.34, -0.01, 15.55], [-4.77, -3.21, 15.55], [-6.64, -3.01, 17.63], [-6.79, -0.21, 17.63], [-4.34, -0.01, 19.72], [-4.77, -3.21, 19.72], [-6.64, -3.01, 21.81], [-6.79, -0.21, 21.81], [-4.49, -0.01, 23.97], [-4.73, -3.13, 23.83], [-6.7, -2.78, 26.13], [-6.75, -0.03, 25.96], [-2.23, 0.17, 28.96], [-4.77, -2.33, 28.06], [-0.3, 0.07, 7.4], [-4.53, 2.76, 7.13], [-6.56, 2.94, 9.01], [-2.52, -0.22, 9.2], [-0.09, 0.08, 11.47], [-4.5, 2.79, 11.39], [-6.36, 2.99, 13.46], [-2.47, -0.21, 13.46], [-0.02, -0.01, 15.55], [-4.49, 2.79, 15.55], [-6.36, 2.99, 17.63], [-2.47, -0.21, 17.63], [-0.02, -0.01, 19.72], [-4.49, 2.79, 19.72], [-6.36, 2.99, 21.81], [-2.47, -0.21, 21.81], [-0.18, -0.0, 24.02], [-4.45, 2.82, 23.84], [-6.34, 3.15, 25.84], [-2.46, -0.09, 25.82], [-3.93, 5.4, 28.21], [-4.49, 2.84, 27.83], [-13.54, -5.93, 7.4], [-13.74, -9.24, 7.13], [-2.24, 2.94, 9.01], [-15.76, -6.22, 9.2], [-13.33, -5.92, 11.47], [-13.7, -9.21, 11.39], [-2.04, 2.99, 13.46], [-15.71, -6.21, 13.46], [-13.26, -6.01, 15.55], [-13.69, -9.21, 15.55], [-2.04, 2.99, 17.63], [-15.71, -6.21, 17.63], [-13.26, -6.01, 19.72], [-13.69, -9.21, 19.72], [-2.04, 2.99, 21.81], [-15.71, -6.21, 21.81], [-13.22, -6.04, 23.96], [-13.67, -9.22, 23.88], [-2.14, 2.91, 26.09], [-15.79, -6.25, 26.12], [-12.71, -6.13, 28.72], [-13.57, -9.2, 28.03], [-9.22, -5.93, 7.4], [-13.45, -3.24, 7.13], [-11.44, -9.07, 9.01], [-11.44, -6.22, 9.2], [-9.01, -5.92, 11.47], [-13.42, -3.21, 11.39], [-11.24, -9.02, 13.46], [-11.39, -6.21, 13.46], [-8.94, -6.01, 15.55], [-13.41, -3.21, 15.55], [-11.24, -9.02, 17.63], [-11.39, -6.21, 17.63], [-8.94, -6.01, 19.72], [-13.41, -3.21, 19.72], [-11.24, -9.02, 21.81], [-11.39, -6.21, 21.81], [-9.03, -6.0, 24.13], [-13.36, -3.22, 23.93], [-11.34, -9.08, 26.08], [-11.35, -6.24, 25.99], [-8.93, -5.7, 28.34], [-13.5, -3.35, 28.17], [-9.0, 0.83, 40.87], [-7.24, -0.55, 39.6], [-9.01, 0.84, 38.36], [-6.74, -3.78, 37.04], [-9.01, 0.84, 35.76], [-7.25, -0.55, 34.46], [-9.01, 0.82, 33.17], [-7.25, -0.57, 31.89], [-9.16, 0.79, 30.63], [-7.98, -5.63, 40.87], [-10.26, -1.01, 39.6], [-7.98, -5.63, 38.36], [-9.75, -4.24, 37.04], [-7.98, -5.63, 35.76], [-10.27, -1.01, 34.47], [-7.99, -5.63, 33.16], [-10.27, -1.04, 31.91], [-7.9, -5.61, 30.56], [-8.49, -2.4, 40.87], [-6.73, -3.78, 39.6], [-8.49, -2.4, 38.36], [-10.26, -1.01, 37.04], [-8.5, -2.4, 35.76], [-6.74, -3.78, 34.47], [-8.5, -2.39, 33.18], [-6.75, -3.77, 31.91], [-8.51, -2.41, 30.61], [-14.51, -3.32, 40.87], [-12.75, -4.71, 39.6], [-14.52, -3.32, 38.36], [-12.25, -7.94, 37.04], [-14.52, -3.32, 35.76], [-12.76, -4.7, 34.47], [-10.48, -9.3, 33.17], [-12.76, -4.71, 31.91], [-14.51, -3.31, 30.61], [-10.99, -6.09, 40.87], [-9.23, -7.48, 39.6], [-10.99, -6.09, 38.36], [-12.76, -4.7, 37.04], [-11.0, -6.09, 35.76], [-9.24, -7.47, 34.47], [-11.0, -6.09, 33.15], [-9.23, -7.47, 31.91], [-10.97, -6.08, 30.55], [-11.5, -2.86, 40.87], [-9.74, -4.24, 39.6], [-11.5, -2.86, 38.36], [-9.23, -7.47, 37.04], [-11.51, -2.86, 35.76], [-9.75, -4.25, 34.47], [-11.51, -2.87, 33.18], [-9.75, -4.26, 31.91], [-11.53, -2.86, 30.66], [-13.49, -9.79, 40.87], [-15.77, -5.17, 39.6], [-13.49, -9.78, 38.36], [-15.26, -8.4, 37.04], [-13.5, -9.78, 35.76], [-15.77, -5.16, 34.47], [-13.5, -9.77, 33.17], [-15.77, -5.12, 31.91], [-13.52, -9.76, 30.59], [-14.0, -6.55, 40.87], [-12.24, -7.94, 39.6], [-14.0, -6.55, 38.36], [-15.77, -5.17, 37.04], [-14.01, -6.55, 35.76], [-12.25, -7.93, 34.46], [-14.01, -6.55, 33.17], [-12.24, -7.93, 31.9], [-14.12, -6.55, 30.64], [-2.47, -1.47, 40.87], [-4.74, 3.14, 39.6], [-2.47, -1.47, 38.36], [-4.24, -0.09, 37.04], [-2.47, -1.47, 35.76], [-4.75, 3.15, 34.46], [-2.47, -1.48, 33.15], [-4.73, 3.15, 31.89], [-2.46, -1.54, 30.61], [-2.98, 1.76, 40.87], [-1.22, 0.37, 39.6], [-2.98, 1.76, 38.36], [-4.75, 3.15, 37.04], [-2.99, 1.76, 35.76], [-1.22, 0.38, 34.47], [-2.98, 1.75, 33.17], [-1.21, 0.38, 31.88], [-2.95, 1.79, 30.61], [-3.49, 4.99, 40.87], [-15.25, -8.4, 39.6], [-3.5, 4.99, 38.36], [-1.22, 0.38, 37.04], [-3.5, 4.99, 35.76], [-15.26, -8.4, 34.47], [-3.5, 5.01, 33.16], [-15.26, -8.4, 31.92], [-3.39, 5.04, 30.57], [-5.48, -1.94, 40.87], [-7.76, 2.68, 39.6], [-5.48, -1.93, 38.36], [-7.25, -0.55, 37.04], [-5.49, -1.93, 35.76], [-7.76, 2.68, 34.46], [-5.49, -1.93, 33.16], [-7.76, 2.66, 31.87], [-5.49, -1.97, 30.58], [-5.99, 1.3, 40.87], [-4.23, -0.09, 39.6], [-5.99, 1.3, 38.36], [-7.76, 2.68, 37.04], [-6.0, 1.3, 35.76], [-4.24, -0.09, 34.46], [-5.99, 1.29, 33.15], [-4.24, -0.09, 31.88], [-5.96, 1.31, 30.61]], "relaxed_positions_A": [[-8.94, 0.07, 7.4], [-9.13, -3.24, 7.13], [-11.16, -3.07, 9.01], [-7.12, -6.22, 9.2], [-8.73, 0.08, 11.47], [-9.1, -3.21, 11.39], [-10.96, -3.01, 13.46], [-7.07, -6.21, 13.46], [-8.66, -0.01, 15.55], [-9.09, -3.21, 15.55], [-10.96, -3.01, 17.63], [-7.07, -6.21, 17.63], [-8.66, -0.01, 19.72], [-9.09, -3.21, 19.72], [-10.96, -3.01, 21.81], [-7.07, -6.21, 21.81], [-8.7, 0.06, 23.93], [-9.12, -3.16, 23.94], [-11.11, -2.86, 25.88], [-7.13, -6.11, 26.08], [-7.71, 1.18, 28.69], [-8.99, -3.0, 28.03], [-4.62, 0.07, 7.4], [-4.82, -3.24, 7.13], [-6.84, -3.07, 9.01], [-6.84, -0.22, 9.2], [-4.41, 0.08, 11.47], [-4.78, -3.21, 11.39], [-6.64, -3.01, 13.46], [-6.79, -0.21, 13.46], [-4.34, -0.01, 15.55], [-4.77, -3.21, 15.55], [-6.64, -3.01, 17.63], [-6.79, -0.21, 17.63], [-4.34, -0.01, 19.72], [-4.77, -3.21, 19.72], [-6.64, -3.01, 21.81], [-6.79, -0.21, 21.81], [-4.44, -0.02, 23.94], [-4.77, -3.15, 23.87], [-6.77, -2.84, 26.07], [-6.86, -0.05, 26.0], [-2.25, 0.09, 28.83], [-4.79, -2.43, 27.99], [-0.3, 0.07, 7.4], [-4.53, 2.76, 7.13], [-6.56, 2.94, 9.01], [-2.52, -0.22, 9.2], [-0.09, 0.08, 11.47], [-4.5, 2.79, 11.39], [-6.36, 2.99, 13.46], [-2.47, -0.21, 13.46], [-0.02, -0.01, 15.55], [-4.49, 2.79, 15.55], [-6.36, 2.99, 17.63], [-2.47, -0.21, 17.63], [-0.02, -0.01, 19.72], [-4.49, 2.79, 19.72], [-6.36, 2.99, 21.81], [-2.47, -0.21, 21.81], [-0.07, -0.04, 24.01], [-4.43, 2.82, 23.87], [-6.35, 3.1, 25.84], [-2.45, -0.14, 25.86], [-3.9, 5.42, 28.16], [-4.5, 2.83, 27.93], [-13.54, -5.93, 7.4], [-13.74, -9.24, 7.13], [-2.24, 2.94, 9.01], [-15.76, -6.22, 9.2], [-13.33, -5.92, 11.47], [-13.7, -9.21, 11.39], [-2.04, 2.99, 13.46], [-15.71, -6.21, 13.46], [-13.26, -6.01, 15.55], [-13.69, -9.21, 15.55], [-2.04, 2.99, 17.63], [-15.71, -6.21, 17.63], [-13.26, -6.01, 19.72], [-13.69, -9.21, 19.72], [-2.04, 2.99, 21.81], [-15.71, -6.21, 21.81], [-13.21, -6.11, 23.92], [-13.63, -9.21, 23.95], [-2.05, 2.91, 26.1], [-15.67, -6.3, 26.11], [-12.72, -6.38, 28.62], [-13.4, -9.27, 28.03], [-9.22, -5.93, 7.4], [-13.45, -3.24, 7.13], [-11.44, -9.07, 9.01], [-11.44, -6.22, 9.2], [-9.01, -5.92, 11.47], [-13.42, -3.21, 11.39], [-11.24, -9.02, 13.46], [-11.39, -6.21, 13.46], [-8.94, -6.01, 15.55], [-13.41, -3.21, 15.55], [-11.24, -9.02, 17.63], [-11.39, -6.21, 17.63], [-8.94, -6.01, 19.72], [-13.41, -3.21, 19.72], [-11.24, -9.02, 21.81], [-11.39, -6.21, 21.81], [-9.01, -6.0, 24.01], [-13.3, -3.22, 23.9], [-11.14, -9.03, 25.95], [-11.31, -6.27, 25.92], [-8.97, -5.72, 28.29], [-13.2, -3.41, 28.28], [-9.03, 0.81, 40.84], [-7.27, -0.57, 39.57], [-9.04, 0.82, 38.32], [-6.77, -3.8, 37.01], [-9.04, 0.82, 35.73], [-7.28, -0.57, 34.41], [-9.04, 0.79, 33.09], [-7.27, -0.61, 31.84], [-9.16, 0.74, 30.54], [-8.01, -5.65, 40.84], [-10.29, -1.03, 39.57], [-8.01, -5.65, 38.32], [-9.78, -4.26, 37.01], [-8.02, -5.65, 35.73], [-10.3, -1.03, 34.42], [-8.02, -5.63, 33.08], [-10.31, -1.06, 31.81], [-7.89, -5.63, 30.46], [-8.52, -2.42, 40.84], [-6.76, -3.8, 39.57], [-8.52, -2.42, 38.32], [-10.29, -1.03, 37.01], [-8.53, -2.42, 35.73], [-6.76, -3.8, 34.42], [-8.54, -2.43, 33.11], [-6.77, -3.79, 31.84], [-8.55, -2.44, 30.54], [-14.54, -3.34, 40.84], [-12.78, -4.73, 39.57], [-14.55, -3.34, 38.32], [-12.28, -7.96, 37.01], [-14.55, -3.34, 35.73], [-12.79, -4.73, 34.42], [-10.51, -9.3, 33.11], [-12.8, -4.74, 31.83], [-14.54, -3.29, 30.55], [-11.02, -6.11, 40.84], [-9.26, -7.5, 39.57], [-11.02, -6.11, 38.32], [-12.79, -4.72, 37.01], [-11.03, -6.11, 35.73], [-9.26, -7.48, 34.42], [-11.04, -6.11, 33.08], [-9.27, -7.46, 31.85], [-10.99, -6.16, 30.44], [-11.53, -2.88, 40.84], [-9.77, -4.26, 39.57], [-11.54, -2.88, 38.32], [-9.26, -7.49, 37.01], [-11.54, -2.88, 35.73], [-9.78, -4.27, 34.41], [-11.55, -2.9, 33.1], [-9.79, -4.28, 31.81], [-11.6, -2.87, 30.56], [-13.52, -9.81, 40.84], [-15.8, -5.19, 39.57], [-13.52, -9.8, 38.32], [-15.29, -8.42, 37.01], [-13.53, -9.8, 35.73], [-15.8, -5.18, 34.42], [-13.52, -9.8, 33.11], [-15.79, -5.12, 31.85], [-13.58, -9.78, 30.53], [-14.03, -6.57, 40.84], [-12.27, -7.96, 39.57], [-14.03, -6.57, 38.32], [-15.8, -5.19, 37.01], [-14.04, -6.57, 35.73], [-12.28, -7.95, 34.42], [-14.04, -6.57, 33.09], [-12.29, -7.94, 31.82], [-14.19, -6.59, 30.54], [-2.5, -1.49, 40.84], [-4.78, 3.12, 39.57], [-2.5, -1.49, 38.32], [-4.27, -0.11, 37.01], [-2.5, -1.49, 35.73], [-4.78, 3.12, 34.4], [-2.5, -1.5, 33.07], [-4.75, 3.14, 31.8], [-2.53, -1.53, 30.54], [-3.01, 1.74, 40.84], [-1.25, 0.35, 39.57], [-3.01, 1.74, 38.32], [-4.78, 3.13, 37.01], [-3.02, 1.74, 35.73], [-1.25, 0.35, 34.41], [-3.01, 1.72, 33.08], [-1.22, 0.34, 31.82], [-2.95, 1.74, 30.49], [-3.52, 4.97, 40.84], [-15.28, -8.42, 39.57], [-3.53, 4.97, 38.32], [-1.26, 0.36, 37.01], [-3.53, 4.97, 35.73], [-15.3, -8.42, 34.43], [-3.53, 4.99, 33.09], [-15.31, -8.43, 31.83], [-3.35, 5.07, 30.47], [-5.51, -1.96, 40.84], [-7.79, 2.66, 39.57], [-5.51, -1.95, 38.32], [-7.28, -0.57, 37.01], [-5.52, -1.95, 35.73], [-7.79, 2.66, 34.41], [-5.5, -1.95, 33.09], [-7.79, 2.64, 31.79], [-5.5, -1.98, 30.48], [-6.02, 1.28, 40.84], [-4.26, -0.11, 39.57], [-6.02, 1.28, 38.32], [-7.79, 2.66, 37.01], [-6.03, 1.28, 35.73], [-4.27, -0.11, 34.41], [-6.02, 1.28, 33.07], [-4.28, -0.1, 31.78], [-6.03, 1.28, 30.5]], "largest_force_eV_per_A": 0.065}, "notes_on_the_results": {"warnings": ["The Fermi level has reached r²SCAN's own valence band, whose carriers hold it back, so the barriers are less sure. The edges are read just behind the relaxed atoms.", "A negative barrier's size isn't reliable, since the edges were corrected after the charge had settled, and the k-mesh misses the band's extremum. It means that there is little or no barrier, and that the other is about the gap.", "The joined cell has rearranged, moving an atom of Ge in GeTe by 2.2 Å, and another search could end elsewhere.", "The crystals have begun to react or mix, and the values include that. These atoms have lost at least half of their shortest bonds to their own crystal, and are bonded to the other: 1 Ge of GeTe (from Te to Si).", "The comparison with measurements had no search of the whole zone, and took every spin–orbit shift from r²SCAN, so it doesn't test how the edges of GeTe are found here."]}, "run_times": ["structure search with the learned potential PET-MAD and D3 (227 atoms): 445 s on 16 vCPUs (AMD EPYC).", "r²SCAN+rVV10 potentials and edges of a bulk crystal in our DFT code (2 atoms): 11 s on 16 vCPUs (AMD EPYC).", "HSE06 band edges of a bulk crystal in our DFT code (2 atoms): 11 s on 16 vCPUs (AMD EPYC).", "r²SCAN+rVV10 relaxation of a slab in our DFT code, 3 runs (110 to 227 atoms): 158 to 1,482 s each on 16 vCPUs (Intel Xeon).", "r²SCAN+rVV10 single point of a slab in our DFT code (227 atoms): 560 s on 60 vCPUs (Intel Xeon).", "r²SCAN+rVV10 single point of a slab in our DFT code, 2 runs (110 to 117 atoms): 59 to 303 s each on 16 vCPUs (AMD EPYC, Intel Xeon).", "HSE06 band edges of GeTe, at listed points and over the zone, in our DFT code (2 atoms): 11 s on 16 vCPUs (AMD EPYC).", "HSE06 band edges of GeTe over the zone, without and with spin–orbit coupling, each started from r²SCAN, in our DFT code (2 atoms): 110 s on 16 vCPUs (Intel Xeon)."]}